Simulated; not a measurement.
{"series": "Paramagnetic pairs with a vacancy of O in polar orthorhombic HfO₂, at the charge +2", "what_changes": "its partner (a small v is a vacancy)", "about": "These values are gathered from the members' own records, and the series may have further members that aren't given here. A pair of members is compared in the methods that have both. The methods disagree on it if two put it in opposite orders, each by more than any stated margin, and it's otherwise too close to tell if one is within that margin. Signs are counted likewise. A percentage is null where the mean size is within the margin. Agreement between methods doesn't show that they're right.", "quantities": [{"quantity": "the principal hyperfine coupling of ¹⁷⁷Hf, for the shell and along the axis where it's largest in HSE06, in MHz", "methods_and_checks": ["These are calculated by DFT in VASP, in HSE06, a dielectric-dependent PBE0, r²SCAN and PBEsol, all at HSE06's static structure, with no spin–orbit coupling. Even in the hybrids, a small isotropic part can be off by tens of per cent or more for that reason, as each record's tests on radicals show. Each cell has one k-point. For the same spin density a coupling goes as 1/S. Against measured couplings, HSE06's median error in size was 7% for nuclei other than transition-metal guests' own, which passed our check, and 39% for those, which missed it: d³ and d⁵ ions were too small, and the d⁷ and d⁸ ions of Co, Ni and Cu too large."], "members": [{"member": "Al_Hf, S = 1/2", "note": "on site 2 of O's 2 kinds (4 Hf at a mean 2.18 Å in the crystal); its own record has a further note", "HSE06": -8.79, "DD-PBE0": -8.65, "r²SCAN": -9.1, "PBEsol": -7.79}, {"member": "Sc_Hf, S = 1/2", "note": "on site 1 of O's 2 kinds (3 Hf at a mean 2.10 Å in the crystal); its own record has a further note", "HSE06": -21.4, "DD-PBE0": -20.6, "r²SCAN": -20.6, "PBEsol": -15.5}, {"member": "Y_Hf, S = 1/2", "note": "on site 1 of O's 2 kinds (3 Hf at a mean 2.10 Å in the crystal); its own record has a further note", "HSE06": -24.0, "DD-PBE0": -23.0, "r²SCAN": -22.3, "PBEsol": -17.9}], "agreement": {"margin": 1.0, "all methods": {"on_each_member's_sign": {"agree": 3, "disagree": 0}, "on_each_pair's_order": {"agree": 3, "disagree": 0}}, "DD-PBE0 against HSE06": {"on_each_member's_sign": {"agree": 3, "disagree": 0}, "on_each_pair's_order": {"agree": 3, "disagree": 0}, "mean_difference": 0.647, "mean_absolute_difference_as_percent_of_the_mean_size": 3.6, "mean_absolute_difference_in_changes_between_members_as_percent_of_their_mean_size": 5.7}, "r²SCAN against HSE06": {"on_each_member's_sign": {"agree": 3, "disagree": 0}, "on_each_pair's_order": {"agree": 3, "disagree": 0}, "mean_difference": 0.73, "mean_absolute_difference_as_percent_of_the_mean_size": 5.2, "mean_absolute_difference_in_changes_between_members_as_percent_of_their_mean_size": 13.2}, "PBEsol against HSE06": {"on_each_member's_sign": {"agree": 3, "disagree": 0}, "on_each_pair's_order": {"agree": 3, "disagree": 0}, "mean_difference": 4.33, "mean_absolute_difference_as_percent_of_the_mean_size": 24.0, "mean_absolute_difference_in_changes_between_members_as_percent_of_their_mean_size": 33.5}}}, {"quantity": "the principal hyperfine coupling of ¹⁷O, for the shell and along the axis where it's largest in HSE06, in MHz", "methods_and_checks": ["These are calculated by DFT in VASP, in HSE06, a dielectric-dependent PBE0, r²SCAN and PBEsol, all at HSE06's static structure, with no spin–orbit coupling. Even in the hybrids, a small isotropic part can be off by tens of per cent or more for that reason, as each record's tests on radicals show. Each cell has one k-point. For the same spin density a coupling goes as 1/S. Against measured couplings, HSE06's median error in size was 7% for nuclei other than transition-metal guests' own, which passed our check, and 39% for those, which missed it: d³ and d⁵ ions were too small, and the d⁷ and d⁸ ions of Co, Ni and Cu too large."], "members": [{"member": "Al_Hf, S = 1/2", "note": "on site 2 of O's 2 kinds (4 Hf at a mean 2.18 Å in the crystal); its own record has a further note", "HSE06": -278.0, "DD-PBE0": -269.0, "r²SCAN": -299.0, "PBEsol": -201.0}, {"member": "Sc_Hf, S = 1/2", "note": "on site 1 of O's 2 kinds (3 Hf at a mean 2.10 Å in the crystal); its own record has a further note", "HSE06": -291.0, "DD-PBE0": -281.0, "r²SCAN": -304.0, "PBEsol": -184.0}, {"member": "Y_Hf, S = 1/2", "note": "on site 1 of O's 2 kinds (3 Hf at a mean 2.10 Å in the crystal); its own record has a further note", "HSE06": -240.0, "DD-PBE0": -230.0, "r²SCAN": -245.0, "PBEsol": -169.0}], "agreement": {"margin": 1.0, "all methods": {"on_each_member's_sign": {"agree": 3, "disagree": 0}, "on_each_pair's_order": {"agree": 2, "disagree": 1}}, "DD-PBE0 against HSE06": {"on_each_member's_sign": {"agree": 3, "disagree": 0}, "on_each_pair's_order": {"agree": 3, "disagree": 0}, "mean_difference": 9.67, "mean_absolute_difference_as_percent_of_the_mean_size": 3.6, "mean_absolute_difference_in_changes_between_members_as_percent_of_their_mean_size": 2.0}, "r²SCAN against HSE06": {"on_each_member's_sign": {"agree": 3, "disagree": 0}, "on_each_pair's_order": {"agree": 3, "disagree": 0}, "mean_difference": -13.0, "mean_absolute_difference_as_percent_of_the_mean_size": 4.8, "mean_absolute_difference_in_changes_between_members_as_percent_of_their_mean_size": 31.4}, "PBEsol against HSE06": {"on_each_member's_sign": {"agree": 3, "disagree": 0}, "on_each_pair's_order": {"agree": 2, "disagree": 1}, "mean_difference": 85.0, "mean_absolute_difference_as_percent_of_the_mean_size": 31.5, "mean_absolute_difference_in_changes_between_members_as_percent_of_their_mean_size": 70.6}}}]}